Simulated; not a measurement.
{"series": "Thermal ALD on IrAl(110) from Ir(acac)3", "what_changes": "the co-reactant", "about": "These values are gathered from the members' own records, and the series may have further members that aren't given here. A pair of members is compared in the methods that have both. The methods disagree on it if two put it in opposite orders, each by more than any stated margin, and it's otherwise too close to tell if one is within that margin. Signs are counted likewise. A percentage is null where the mean size is within the margin. Agreement between methods doesn't show that they're right.", "quantities": [{"quantity": "the lowest temperature at which the film grows, limited or not, in K", "methods_and_checks": ["Our own mean-field simulations of thermal ALD on one face of the film, every 25 °C from 50 to 650 °C, with rate constants from plane-wave DFT: rev-vdW-DF2's structures and vibrations, and each functional's single points. Doses are 10 Pa of the precursor for 2 s and 100 Pa of each co-reactant for 10 s. optB88-vdW is close kin to rev-vdW-DF2, and RPBE has no dispersion, which can give a molecule a false barrier to landing. The model has only the film's own surface and buries free carbon only where a quantity says so, so it can miss the decomposition that ends a real window. It assumes that by-products never return, so that an uphill cycle can run, that a dose of Si or B limits itself, and that just one layer of a compound film can react in a cycle, and mixes freely. It also assumes that H and a co-reactant's own species don't crowd the precursor's, though in DFT's layers they do. Many windows rest on that, so a note gives rev-vdW-DF2's value with shared crowding where it differs. Each cycle has its own list of steps, whose choice can change a carbon-bearing precursor's growth hundreds of times, and decide whether there is any. A full layer can jam, since a step's products need their whole size in it, which can give a false lack of growth. Growth can be very sensitive to those sizes: making one residue 7% smaller cut one cycle's a hundredfold, and giving fragments that differ only in H their own sizes, in place of one, moved some onsets by over 200 K, in several functionals alike. Growth counts as the film's where it's near its composition, the precursor doesn't go on depositing with its residues, and no one foreign solid stays favoured, with over one atom a nm² of its foreign elements on the face, through all the doses (in unlimited growth, the precursor's) of the last cycle, or of most of the last ones where they swing. One usually is after some dose, so a real film may be impure. Growth doesn't count as self-limited where a longer dose of the precursor, or of a co-reactant with Al or Zn, was found to raise the deposit steeply, to several layers. All four functionals put every checked deposition from a halide, a carbonyl or RuO4 too far uphill, by about half of its enthalpy's mean size, so a lack of growth, or etching, may be false even where they agree. This model missed our pass mark against published processes (70% of each outcome right, and temperatures within 50 K, better than guessing their median and 75% in order). So did an earlier version, whose cases guided its changes. It ran at its own doses, on flat faces, and is fitted to no case, but wasn't built blind to any. Growth counted, self-limited or not, at any temperature that the paper tried, unless one foreign solid stayed favoured. The figures are rev-vdW-DF2's. Its new cases are too few for a pass. Of 6 processes that grew the metal, it grew it in 3, but all of those are just old cases with one more dose. In 6 that grew an oxide or a nitride, it grew no metal, but nothing else either. For 7 precursors, its temperatures of decomposition were a mean 219 K from the published ones (42% of the absolute temperature; +162 K with its sign), or 120 K (23%; +40 K) if their carbon can become graphite, against 85 K for guessing their median. Many of the published ones are only upper bounds, and one is disputed. On the old cases, which are no test of the changes, it grew the metal in 19 of the 24 that did (RPBE in 4, and rev-vdW-DF2 in 2 if every adsorbate crowds every other), and wrongly in 3 of the 11 that didn't. It was off by 78 K (16%; +58 K) in 18 lowest reported temperatures of growth, against 47 K for guessing, and by 267 K (50%; +255 K) in 8 of decomposition, or 126 K (24%; +37 K) with graphite, against 86 K. Temperatures outside 50 to 650 °C count as those ends, and without graphite 9 of the 15 precursors didn't decompose below 650 °C. Most of the processes that grew the metal burn the ligands of Ru, Rh or Ir, and none confirms the model's growth from a chloride, or of a silicide or an aluminide. The model also missed our pass mark on published processes for Co, Cu, Ni, Pt, W and four nitrides, with no silicide or aluminide among them. They were listed beforehand, but the model was then changed after runs on closely related cycles, and a few weren't calculated. In rev-vdW-DF2 it grew the metal in 13 of 15 that did (7 if every adsorbate crowds every other, and 4 in RPBE), though two of those were only a Cu precursor's own decomposition. The count stayed at 13 until more of nitrogen's steps were added, which made it 14, but that came after these results had been seen, so the gain is no test. It grew the metal in just 2 of 12 more that had been set aside as poorer tests. It grew a conducting nitride in 2 of 10 that did, and only from 450 °C. Of 28 that gave an oxide, another nitride or nothing, it wrongly grew the conductor in 11 (4 with that crowding), and nothing in 14. With O₂ or O₃ as the only co-reactant, all 12 processes of Co, Cu, Ni and W really gave oxides, but it gave the metal in 7. It was off by a mean 122 K (23% of the absolute temperature; +89 K with its sign) in 11 lowest reported temperatures of growth, most of all on the nitrides, against 79 K for guessing their median. In 11 temperatures of decomposition, many only bounds and none on Cu or Ni, it was off by 264 K (51%; +264 K), or 135 K (26%; +84 K) with graphite, against 66 K. Those figures count as 650 °C the 2 that didn't grow below that, and the 7 that didn't decompose (1 with graphite)."], "members": [{"member": "Al(C2H5)3", "note": "None up to 923 K in rev-vdW-DF2, r²SCAN+rVV10, optB88-vdW and RPBE. The precursor's carbon has no sink in the model's main runs, so any that stays shuts the face, and limits the growth by assumption. A lack of deposition by the precursor alone, or a window's upper end, is therefore no sign that it's stable. In the other limit, if its carbon can also become graphite with no barrier, which may be too easy, the precursor alone still stops up to 650 °C in rev-vdW-DF2. Other residues, or fragments that don't reach bare C, can still shut the face, so that is no sign of stability either."}, {"member": "Al(CH3)2Cl and then H2", "note": "None up to 923 K in rev-vdW-DF2, optB88-vdW and RPBE. The precursor's carbon has no sink in the model's main runs, so any that stays shuts the face, and limits the growth by assumption. A lack of deposition by the precursor alone, or a window's upper end, is therefore no sign that it's stable. In the other limit, if its carbon can also become graphite with no barrier, which may be too easy, the precursor alone still stops up to 650 °C in rev-vdW-DF2. Other residues, or fragments that don't reach bare C, can still shut the face, so that is no sign of stability either. No calculated solid limits how fast AlHCl2 can leave, so that volatility is assumed. Near or below the simulated amounts of AlCl*, DFT's layers rebuild the face or react, so their saturation is unsure, and a real face may go on reacting.", "r²SCAN+rVV10": 823.0}, {"member": "Al(CH3)3", "note": "None up to 923 K in rev-vdW-DF2, r²SCAN+rVV10, optB88-vdW and RPBE. The precursor's carbon has no sink in the model's main runs, so any that stays shuts the face, and limits the growth by assumption. A lack of deposition by the precursor alone, or a window's upper end, is therefore no sign that it's stable. In the other limit, if its carbon can also become graphite with no barrier, which may be too easy, the precursor alone still stops up to 650 °C in rev-vdW-DF2. Other residues, or fragments that don't reach bare C, can still shut the face, so that is no sign of stability either."}, {"member": "Al(CH3)3 and then H2", "note": "None up to 923 K in rev-vdW-DF2, r²SCAN+rVV10, optB88-vdW and RPBE. The precursor's carbon has no sink in the model's main runs, so any that stays shuts the face, and limits the growth by assumption. A lack of deposition by the precursor alone, or a window's upper end, is therefore no sign that it's stable. In the other limit, if its carbon can also become graphite with no barrier, which may be too easy, the precursor alone still stops up to 650 °C in rev-vdW-DF2. Other residues, or fragments that don't reach bare C, can still shut the face, so that is no sign of stability either."}, {"member": "Al(CH3CH(CH2)CH3)3", "note": "None up to 923 K in rev-vdW-DF2, r²SCAN+rVV10, optB88-vdW and RPBE. The precursor's carbon has no sink in the model's main runs, so any that stays shuts the face, and limits the growth by assumption. A lack of deposition by the precursor alone, or a window's upper end, is therefore no sign that it's stable. In the other limit, if its carbon can also become graphite with no barrier, which may be too easy, the precursor alone still stops up to 650 °C in rev-vdW-DF2. Other residues, or fragments that don't reach bare C, can still shut the face, so that is no sign of stability either."}, {"member": "Al(N(CH3)2)3 and then H2", "note": "None up to 923 K in rev-vdW-DF2, r²SCAN+rVV10, optB88-vdW and RPBE. With shared crowding, 673 K. The precursor's carbon has no sink in the model's main runs, so any that stays shuts the face, and limits the growth by assumption. A lack of deposition by the precursor alone, or a window's upper end, is therefore no sign that it's stable. In the other limit, if its carbon can also become graphite with no barrier, which may be too easy, the precursor alone still stops up to 650 °C in rev-vdW-DF2. Other residues, or fragments that don't reach bare C, can still shut the face, so that is no sign of stability either."}, {"member": "AlCl3 and then H2", "note": "None up to 923 K in rev-vdW-DF2, optB88-vdW and RPBE. The cycles already deposit from 723 K in rev-vdW-DF2 (solid C) and 648 K in optB88-vdW (solid Al2O3), and only the favouring of that solid keeps this from counting. How much of it would form wasn't calculated. The precursor's carbon has no sink in the model's main runs, so any that stays shuts the face, and limits the growth by assumption. A lack of deposition by the precursor alone, or a window's upper end, is therefore no sign that it's stable. In the other limit, if its carbon can also become graphite with no barrier, which may be too easy, the precursor alone still stops up to 650 °C in rev-vdW-DF2. Other residues, or fragments that don't reach bare C, can still shut the face, so that is no sign of stability either.", "r²SCAN+rVV10": 748.0}, {"member": "AlH(CH3)2", "note": "None up to 923 K in rev-vdW-DF2, r²SCAN+rVV10, optB88-vdW and RPBE. The precursor's carbon has no sink in the model's main runs, so any that stays shuts the face, and limits the growth by assumption. A lack of deposition by the precursor alone, or a window's upper end, is therefore no sign that it's stable. In the other limit, if its carbon can also become graphite with no barrier, which may be too easy, the precursor alone still stops up to 650 °C in rev-vdW-DF2. Other residues, or fragments that don't reach bare C, can still shut the face, so that is no sign of stability either."}, {"member": "AlH3(N(CH3)3)", "note": "None up to 923 K in rev-vdW-DF2, r²SCAN+rVV10, optB88-vdW and RPBE. The precursor's carbon has no sink in the model's main runs, so any that stays shuts the face, and limits the growth by assumption. A lack of deposition by the precursor alone, or a window's upper end, is therefore no sign that it's stable. In the other limit, if its carbon can also become graphite with no barrier, which may be too easy, the precursor alone still stops up to 650 °C in rev-vdW-DF2. Other residues, or fragments that don't reach bare C, can still shut the face, so that is no sign of stability either."}, {"member": "AlI3 and then H2", "note": "None up to 923 K in RPBE. With shared crowding, none. The cycles already deposit from 723 K in rev-vdW-DF2 (solid C) and 648 K in optB88-vdW (solid Al2O3), and only the favouring of that solid keeps this from counting. How much of it would form wasn't calculated. The precursor's carbon has no sink in the model's main runs, so any that stays shuts the face, and limits the growth by assumption. A lack of deposition by the precursor alone, or a window's upper end, is therefore no sign that it's stable. In the other limit, if its carbon can also become graphite with no barrier, which may be too easy, the precursor alone still stops up to 650 °C in rev-vdW-DF2. Other residues, or fragments that don't reach bare C, can still shut the face, so that is no sign of stability either.", "rev-vdW-DF2": 773.0, "r²SCAN+rVV10": 748.0, "optB88-vdW": 748.0}]}, {"quantity": "the width of the film's window of self-limited growth up to 400 °C, in K (25 for each temperature in it)", "methods_and_checks": ["Our own mean-field simulations of thermal ALD on one face of the film, every 25 °C from 50 to 650 °C, with rate constants from plane-wave DFT: rev-vdW-DF2's structures and vibrations, and each functional's single points. Doses are 10 Pa of the precursor for 2 s and 100 Pa of each co-reactant for 10 s. optB88-vdW is close kin to rev-vdW-DF2, and RPBE has no dispersion, which can give a molecule a false barrier to landing. The model has only the film's own surface and buries free carbon only where a quantity says so, so it can miss the decomposition that ends a real window. It assumes that by-products never return, so that an uphill cycle can run, that a dose of Si or B limits itself, and that just one layer of a compound film can react in a cycle, and mixes freely. It also assumes that H and a co-reactant's own species don't crowd the precursor's, though in DFT's layers they do. Many windows rest on that, so a note gives rev-vdW-DF2's value with shared crowding where it differs. Each cycle has its own list of steps, whose choice can change a carbon-bearing precursor's growth hundreds of times, and decide whether there is any. A full layer can jam, since a step's products need their whole size in it, which can give a false lack of growth. Growth can be very sensitive to those sizes: making one residue 7% smaller cut one cycle's a hundredfold, and giving fragments that differ only in H their own sizes, in place of one, moved some onsets by over 200 K, in several functionals alike. Growth counts as the film's where it's near its composition, the precursor doesn't go on depositing with its residues, and no one foreign solid stays favoured, with over one atom a nm² of its foreign elements on the face, through all the doses (in unlimited growth, the precursor's) of the last cycle, or of most of the last ones where they swing. One usually is after some dose, so a real film may be impure. Growth doesn't count as self-limited where a longer dose of the precursor, or of a co-reactant with Al or Zn, was found to raise the deposit steeply, to several layers. All four functionals put every checked deposition from a halide, a carbonyl or RuO4 too far uphill, by about half of its enthalpy's mean size, so a lack of growth, or etching, may be false even where they agree. This model missed our pass mark against published processes (70% of each outcome right, and temperatures within 50 K, better than guessing their median and 75% in order). So did an earlier version, whose cases guided its changes. It ran at its own doses, on flat faces, and is fitted to no case, but wasn't built blind to any. Growth counted, self-limited or not, at any temperature that the paper tried, unless one foreign solid stayed favoured. The figures are rev-vdW-DF2's. Its new cases are too few for a pass. Of 6 processes that grew the metal, it grew it in 3, but all of those are just old cases with one more dose. In 6 that grew an oxide or a nitride, it grew no metal, but nothing else either. For 7 precursors, its temperatures of decomposition were a mean 219 K from the published ones (42% of the absolute temperature; +162 K with its sign), or 120 K (23%; +40 K) if their carbon can become graphite, against 85 K for guessing their median. Many of the published ones are only upper bounds, and one is disputed. On the old cases, which are no test of the changes, it grew the metal in 19 of the 24 that did (RPBE in 4, and rev-vdW-DF2 in 2 if every adsorbate crowds every other), and wrongly in 3 of the 11 that didn't. It was off by 78 K (16%; +58 K) in 18 lowest reported temperatures of growth, against 47 K for guessing, and by 267 K (50%; +255 K) in 8 of decomposition, or 126 K (24%; +37 K) with graphite, against 86 K. Temperatures outside 50 to 650 °C count as those ends, and without graphite 9 of the 15 precursors didn't decompose below 650 °C. Most of the processes that grew the metal burn the ligands of Ru, Rh or Ir, and none confirms the model's growth from a chloride, or of a silicide or an aluminide. The model also missed our pass mark on published processes for Co, Cu, Ni, Pt, W and four nitrides, with no silicide or aluminide among them. They were listed beforehand, but the model was then changed after runs on closely related cycles, and a few weren't calculated. In rev-vdW-DF2 it grew the metal in 13 of 15 that did (7 if every adsorbate crowds every other, and 4 in RPBE), though two of those were only a Cu precursor's own decomposition. The count stayed at 13 until more of nitrogen's steps were added, which made it 14, but that came after these results had been seen, so the gain is no test. It grew the metal in just 2 of 12 more that had been set aside as poorer tests. It grew a conducting nitride in 2 of 10 that did, and only from 450 °C. Of 28 that gave an oxide, another nitride or nothing, it wrongly grew the conductor in 11 (4 with that crowding), and nothing in 14. With O₂ or O₃ as the only co-reactant, all 12 processes of Co, Cu, Ni and W really gave oxides, but it gave the metal in 7. It was off by a mean 122 K (23% of the absolute temperature; +89 K with its sign) in 11 lowest reported temperatures of growth, most of all on the nitrides, against 79 K for guessing their median. In 11 temperatures of decomposition, many only bounds and none on Cu or Ni, it was off by 264 K (51%; +264 K), or 135 K (26%; +84 K) with graphite, against 66 K. Those figures count as 650 °C the 2 that didn't grow below that, and the 7 that didn't decompose (1 with graphite)."], "members": [{"member": "Al(C2H5)3", "note": "The precursor's carbon has no sink in the model's main runs, so any that stays shuts the face, and limits the growth by assumption. A lack of deposition by the precursor alone, or a window's upper end, is therefore no sign that it's stable. In the other limit, if its carbon can also become graphite with no barrier, which may be too easy, the precursor alone still stops up to 650 °C in rev-vdW-DF2. Other residues, or fragments that don't reach bare C, can still shut the face, so that is no sign of stability either.", "rev-vdW-DF2": 0.0, "r²SCAN+rVV10": 0.0, "optB88-vdW": 0.0, "RPBE": 0.0}, {"member": "Al(CH3)2Cl and then H2", "note": "The precursor's carbon has no sink in the model's main runs, so any that stays shuts the face, and limits the growth by assumption. A lack of deposition by the precursor alone, or a window's upper end, is therefore no sign that it's stable. In the other limit, if its carbon can also become graphite with no barrier, which may be too easy, the precursor alone still stops up to 650 °C in rev-vdW-DF2. Other residues, or fragments that don't reach bare C, can still shut the face, so that is no sign of stability either. No calculated solid limits how fast AlHCl2 can leave, so that volatility is assumed. Near or below the simulated amounts of AlCl*, DFT's layers rebuild the face or react, so their saturation is unsure, and a real face may go on reacting.", "rev-vdW-DF2": 0.0, "r²SCAN+rVV10": 0.0, "optB88-vdW": 0.0, "RPBE": 0.0}, {"member": "Al(CH3)3", "note": "The precursor's carbon has no sink in the model's main runs, so any that stays shuts the face, and limits the growth by assumption. A lack of deposition by the precursor alone, or a window's upper end, is therefore no sign that it's stable. In the other limit, if its carbon can also become graphite with no barrier, which may be too easy, the precursor alone still stops up to 650 °C in rev-vdW-DF2. Other residues, or fragments that don't reach bare C, can still shut the face, so that is no sign of stability either.", "rev-vdW-DF2": 0.0, "r²SCAN+rVV10": 0.0, "optB88-vdW": 0.0, "RPBE": 0.0}, {"member": "Al(CH3)3 and then H2", "note": "The precursor's carbon has no sink in the model's main runs, so any that stays shuts the face, and limits the growth by assumption. A lack of deposition by the precursor alone, or a window's upper end, is therefore no sign that it's stable. In the other limit, if its carbon can also become graphite with no barrier, which may be too easy, the precursor alone still stops up to 650 °C in rev-vdW-DF2. Other residues, or fragments that don't reach bare C, can still shut the face, so that is no sign of stability either.", "rev-vdW-DF2": 0.0, "r²SCAN+rVV10": 0.0, "optB88-vdW": 0.0, "RPBE": 0.0}, {"member": "Al(CH3CH(CH2)CH3)3", "note": "The precursor's carbon has no sink in the model's main runs, so any that stays shuts the face, and limits the growth by assumption. A lack of deposition by the precursor alone, or a window's upper end, is therefore no sign that it's stable. In the other limit, if its carbon can also become graphite with no barrier, which may be too easy, the precursor alone still stops up to 650 °C in rev-vdW-DF2. Other residues, or fragments that don't reach bare C, can still shut the face, so that is no sign of stability either.", "rev-vdW-DF2": 0.0, "r²SCAN+rVV10": 0.0, "optB88-vdW": 0.0, "RPBE": 0.0}, {"member": "Al(N(CH3)2)3 and then H2", "note": "With shared crowding, 25 K. The precursor's carbon has no sink in the model's main runs, so any that stays shuts the face, and limits the growth by assumption. A lack of deposition by the precursor alone, or a window's upper end, is therefore no sign that it's stable. In the other limit, if its carbon can also become graphite with no barrier, which may be too easy, the precursor alone still stops up to 650 °C in rev-vdW-DF2. Other residues, or fragments that don't reach bare C, can still shut the face, so that is no sign of stability either.", "rev-vdW-DF2": 0.0, "r²SCAN+rVV10": 0.0, "optB88-vdW": 0.0, "RPBE": 0.0}, {"member": "AlCl3 and then H2", "note": "The precursor's carbon has no sink in the model's main runs, so any that stays shuts the face, and limits the growth by assumption. A lack of deposition by the precursor alone, or a window's upper end, is therefore no sign that it's stable. In the other limit, if its carbon can also become graphite with no barrier, which may be too easy, the precursor alone still stops up to 650 °C in rev-vdW-DF2. Other residues, or fragments that don't reach bare C, can still shut the face, so that is no sign of stability either.", "rev-vdW-DF2": 0.0, "r²SCAN+rVV10": 0.0, "optB88-vdW": 0.0, "RPBE": 0.0}, {"member": "AlH(CH3)2", "note": "The precursor's carbon has no sink in the model's main runs, so any that stays shuts the face, and limits the growth by assumption. A lack of deposition by the precursor alone, or a window's upper end, is therefore no sign that it's stable. In the other limit, if its carbon can also become graphite with no barrier, which may be too easy, the precursor alone still stops up to 650 °C in rev-vdW-DF2. Other residues, or fragments that don't reach bare C, can still shut the face, so that is no sign of stability either.", "rev-vdW-DF2": 0.0, "r²SCAN+rVV10": 0.0, "optB88-vdW": 0.0, "RPBE": 0.0}, {"member": "AlH3(N(CH3)3)", "note": "The precursor's carbon has no sink in the model's main runs, so any that stays shuts the face, and limits the growth by assumption. A lack of deposition by the precursor alone, or a window's upper end, is therefore no sign that it's stable. In the other limit, if its carbon can also become graphite with no barrier, which may be too easy, the precursor alone still stops up to 650 °C in rev-vdW-DF2. Other residues, or fragments that don't reach bare C, can still shut the face, so that is no sign of stability either.", "rev-vdW-DF2": 0.0, "r²SCAN+rVV10": 0.0, "optB88-vdW": 0.0, "RPBE": 0.0}, {"member": "AlI3 and then H2", "note": "The precursor's carbon has no sink in the model's main runs, so any that stays shuts the face, and limits the growth by assumption. A lack of deposition by the precursor alone, or a window's upper end, is therefore no sign that it's stable. In the other limit, if its carbon can also become graphite with no barrier, which may be too easy, the precursor alone still stops up to 650 °C in rev-vdW-DF2. Other residues, or fragments that don't reach bare C, can still shut the face, so that is no sign of stability either.", "rev-vdW-DF2": 0.0, "r²SCAN+rVV10": 0.0, "optB88-vdW": 0.0, "RPBE": 0.0}], "agreement": {"margin": 25.0, "all methods but RPBE": {"on_each_member's_sign": {"agree": 0, "disagree": 0, "too_close_to_tell": 10}, "on_each_pair's_order": {"agree": 0, "disagree": 0, "too_close_to_tell": 45}}, "all methods": {"on_each_member's_sign": {"agree": 0, "disagree": 0, "too_close_to_tell": 10}, "on_each_pair's_order": {"agree": 0, "disagree": 0, "too_close_to_tell": 45}}, "r²SCAN+rVV10 against rev-vdW-DF2": {"on_each_member's_sign": {"agree": 0, "disagree": 0, "too_close_to_tell": 10}, "on_each_pair's_order": {"agree": 0, "disagree": 0, "too_close_to_tell": 45}, "mean_difference": 0.0, "mean_absolute_difference_as_percent_of_the_mean_size": null, "mean_absolute_difference_in_changes_between_members_as_percent_of_their_mean_size": null}, "optB88-vdW against rev-vdW-DF2": {"on_each_member's_sign": {"agree": 0, "disagree": 0, "too_close_to_tell": 10}, "on_each_pair's_order": {"agree": 0, "disagree": 0, "too_close_to_tell": 45}, "mean_difference": 0.0, "mean_absolute_difference_as_percent_of_the_mean_size": null, "mean_absolute_difference_in_changes_between_members_as_percent_of_their_mean_size": null}, "RPBE against rev-vdW-DF2": {"on_each_member's_sign": {"agree": 0, "disagree": 0, "too_close_to_tell": 10}, "on_each_pair's_order": {"agree": 0, "disagree": 0, "too_close_to_tell": 45}, "mean_difference": 0.0, "mean_absolute_difference_as_percent_of_the_mean_size": null, "mean_absolute_difference_in_changes_between_members_as_percent_of_their_mean_size": null}}}]}